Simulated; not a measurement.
{"material": "Fm-3m HgF₂(100) on Fm-3m CaSe(100)", "family": "junctions of semiconductors and insulators", "design": {"substrate": "CaSe", "film": "HgF2", "fit": 1}, "method": "One abrupt interface between two stoichiometric slabs in vacuum, at 0 K, with the film strained to the substrate. Indices are on the axes of each space group's standard setting. Each crystal was relaxed beforehand in r²SCAN+rVV10 in VASP. The learned potential PET-MAD ranked its faces and endings, and with D3 chose the arrangement, and but for magnetic metals and some other magnets set the film's thinning and inner displacements and each slab's far face, which DFT holds as they are. r²SCAN+rVV10 in our DFT code (PAW, 480 eV, dipole correction) relaxed up to 6 Å on each side of the interface, and the same atoms of each slab alone, for up to three pairs of endings. The values are those of the pair with the highest work of separation less the cost of its two cuts, which is the potential's less what the bare slabs gain in DFT. Band edges are those of the unstrained bulk crystals in HSE06, plus any spin–orbit shift from r²SCAN in VASP, lined up by the atoms' potentials in each slab's middle, and followed to the interface along any field there.", "check_against_measurements": {"summary": "The valence offsets were compared with published measurements on 103 pairs, whatever face was measured, and the conduction offsets on 40, many of them derived from measured gaps. They were 0.91 and 0.93 eV off (root mean square). Half of the valence offsets were within 0.38 eV, but 19 missed by over 1 eV, and the worst by 3.9 eV. Sorted afterwards, those with a face that is said to be made neutral by a partly filled plane, or with a warning of a field, did no better than predicting no change, and those with a gap of over 6 eV were about 1.2 eV off. The work and the dipole are unchecked. About a fifth of the library was added after this comparison: most of its magnets, ordered alloys and semimetals, every crystal of over 24 atoms, and those with Pr, Nd or a noble gas.", "properties": {"valence offset": {"bar": "missed, with a mean error in a change of 0.92 eV, against a bar of 0.35 and 1.76 for predicting no change", "least_change_taken_as_resolved": "0.95 eV"}, "conduction offset": {"bar": "missed, with a mean error in a change of 0.70 eV, against a bar of 0.35 and 1.42 for predicting no change", "least_change_taken_as_resolved": "0.95 eV"}}}, "known_limit": "Our DFT code often warns that a k-mesh, which is shifted off Γ, lacks the crystal's symmetry. For 107 bulk crystals with that warning, the HSE06 gaps were within 0.1 eV of VASP's. Its effect on the slabs is untested.", "warnings": ["Nothing tests how far the two crystals would react in time, or whether this interface could be grown. Other faces, endings or oxygen contents can give very different values."], "caution": "Some of these results are doubtful; see the notes after them.", "substrate": {"formula": "CaSe", "space_group": "Fm-3m", "lattice_lengths_A": [5.92, 5.92, 5.92], "face": "(100)", "cells_in_the_ending": 1, "outer_planes_before_relaxing": "CaSe, CaSe at 3.0 Å", "on_the_relaxed_bare_face": "each element's outermost atom lies at a depth of 0.0 Å for Se and 0.1 Å for Ca", "hse06_gap_eV": 2.85, "r2scan_rvv10_gap_without_spin_orbit_coupling_eV": 2.46, "spin_orbit_coupling_included": true, "bare_ionisation_energy_eV": 5.03, "bare_electron_affinity_eV": 2.19}, "film": {"formula": "HgF2", "space_group": "Fm-3m", "lattice_lengths_A": [5.54, 5.54, 5.54], "face": "(100)", "cells_in_the_ending": 1, "outer_planes_before_relaxing": "F, Hg at 1.4 Å, F₂ at 2.8 Å (the cut goes through a plane of F₂, and leaves it partly filled, with F)", "on_the_relaxed_bare_face": "each element's outermost atom lies at a depth of 0.0 Å for F and 0.8 Å for Hg", "note": "The lattice lengths are the unstrained crystal's, and the bare levels the strained film's.", "hse06_gap_eV": 2.48, "r2scan_rvv10_gap_without_spin_orbit_coupling_eV": 1.44, "spin_orbit_coupling_included": true, "bare_ionisation_energy_eV": 9.07, "bare_electron_affinity_eV": 6.59}, "fit": "5 cells of HgF₂(100) on 4 of CaSe(100), with [031] along [011], in 70.1 Å² and 176 atoms; the film is strained by −4.4% and −4.4% in the plane and +4.7% along its normal", "values": {"valence_offset_eV": -2.1, "conduction_offset_eV": -2.46, "work_of_separation_J_per_m2": 1.24, "shortest_distance_across_A": 2.16, "interface_dipole_eV": 1.95, "alignment": "staggered (type II), with the lower conduction edge in HgF₂ and the higher valence edge in CaSe"}, "standard_errors": {"valence_offset_eV": 0.2, "conduction_offset_eV": 0.2, "interface_dipole_eV": 0.2}, "definitions": {"valence_offset_eV": "The film's valence edge less the substrate's.", "conduction_offset_eV": "The film's conduction edge less the substrate's.", "work_of_separation_J_per_m2": "The energy to part the interface into two relaxed slabs, with the film still strained.", "shortest_distance_across_A": "The shortest distance between an atom of the substrate and one of the film.", "interface_dipole_eV": "How far joining raises the film's levels against the substrate's, from where a common vacuum level puts them.", "standard_errors": "Rough allowances for tied endings, a field in a slab, charge in r²SCAN's bands or a semimetal's gap on the k-mesh. They aren't statistical, and leave out the method's own error."}, "search": ["the learned potential PET-MAD, with D3's dispersion, relaxed 32 placings, and has a work of separation of 1.32 J/m² for this one", "CaSe ends, before relaxing and in one cell of its face, in CaSe, CaSe at 3.0 Å", "HgF₂ ends, before relaxing and in one cell of its face, in F, Hg at 1.4 Å, F₂ at 2.8 Å (the cut goes through a plane of F₂, and leaves it partly filled, with F)"], "other_endings": [], "bonding": "shortest distance across 2.16 Å (F–Ca, the film's atom first); contacts within 1.17 times their covalent radii and 0.7 Å of both atoms' shortest: F–Ca 7.1 per nm² at 2.16–2.31 Å, Hg–Se 2.9 per nm² at 2.56–2.57 Å", "structure": {"cell_A": [[8.373, 0.0, 0.0], [0.0, 8.373, 0.0], [0.0, 0.0, 56.0]], "symbols": "Ca Se Ca Se Ca Se Ca Se Ca Se Ca Se Ca Se Ca Se Ca Se Ca Se Ca Se Ca Se Ca Se Ca Se Ca Se Ca Se Ca Se Ca Se Ca Se Ca Se Ca Se Ca Se Ca Se Ca Se Ca Se Ca Se Ca Se Ca Se F Hg F F Hg F F Hg F F Hg F F Hg F F Hg F F Hg F F Hg F F Hg F F Hg F F Hg F F Hg F F Hg F F Hg F F Hg F F Hg F F Hg F F Hg F F Hg F F Hg F F Hg F F Hg F F Hg F F Hg F F Hg F F Hg F F Hg F F Hg F F Hg F F Hg F F Hg F F Hg F F Hg F F Hg F F Hg F F Hg F F Hg F F Hg F F Hg F F Hg F", "substrate_atoms": 56, "positions_from_the_learned_potential_A": [[0.0, 8.37, 6.85], [2.09, 2.09, 6.74], [2.09, 2.09, 9.71], [8.37, 8.37, 9.75], [0.0, 0.0, 12.69], [2.09, 2.09, 12.69], [2.09, 2.09, 15.65], [0.0, 0.0, 15.65], [0.0, 0.0, 18.61], [2.09, 2.09, 18.61], [2.09, 2.07, 21.59], [0.01, 0.04, 21.58], [0.04, 8.21, 24.87], [2.19, 2.06, 24.92], [0.0, 4.19, 6.85], [2.09, 6.28, 6.74], [2.09, 6.28, 9.71], [8.37, 4.19, 9.75], [0.0, 4.19, 12.69], [2.09, 6.28, 12.69], [2.09, 6.28, 15.65], [0.0, 4.19, 15.65], [0.0, 4.19, 18.61], [2.09, 6.28, 18.61], [2.1, 6.29, 21.58], [0.02, 4.15, 21.56], [0.0, 4.31, 24.61], [2.18, 6.27, 24.4], [4.19, 8.37, 6.85], [6.28, 2.09, 6.74], [6.28, 2.09, 9.71], [4.18, 8.37, 9.75], [4.19, 0.0, 12.69], [6.28, 2.09, 12.69], [6.28, 2.09, 15.65], [4.19, 0.0, 15.65], [4.19, 0.0, 18.61], [6.28, 2.09, 18.61], [6.28, 2.1, 21.59], [4.19, 0.03, 21.52], [4.25, 8.28, 24.57], [6.23, 2.13, 24.56], [4.19, 4.19, 6.85], [6.28, 6.28, 6.74], [6.28, 6.28, 9.71], [4.18, 4.19, 9.75], [4.19, 4.19, 12.69], [6.28, 6.28, 12.69], [6.28, 6.28, 15.65], [4.19, 4.19, 15.65], [4.19, 4.19, 18.61], [6.28, 6.28, 18.61], [6.3, 6.29, 21.57], [4.17, 4.15, 21.51], [4.22, 4.3, 24.53], [6.29, 6.28, 24.35], [0.74, 0.66, 49.26], [1.56, 7.35, 48.13], [3.25, 8.17, 46.75], [0.73, 0.64, 46.55], [2.4, 1.47, 45.2], [0.73, 0.64, 43.75], [3.25, 8.17, 43.75], [1.57, 7.33, 42.3], [3.25, 8.17, 40.85], [0.73, 0.64, 40.85], [2.41, 1.47, 39.4], [0.73, 0.64, 37.95], [3.25, 8.17, 37.95], [1.57, 7.33, 36.5], [3.25, 8.17, 35.05], [0.73, 0.64, 35.05], [2.41, 1.47, 33.6], [0.73, 0.69, 32.15], [3.26, 8.21, 32.09], [1.63, 7.4, 30.73], [3.2, 8.23, 28.99], [0.79, 0.64, 29.23], [2.26, 1.45, 27.46], [4.74, 8.23, 26.71], [2.41, 5.69, 49.26], [3.23, 4.0, 48.13], [4.92, 4.82, 46.75], [2.4, 5.66, 46.55], [4.08, 6.49, 45.2], [2.41, 5.66, 43.75], [4.92, 4.82, 43.75], [3.25, 3.98, 42.3], [4.92, 4.82, 40.85], [2.41, 5.66, 40.85], [4.08, 6.5, 39.4], [2.41, 5.66, 37.95], [4.92, 4.82, 37.95], [3.25, 3.98, 36.5], [4.92, 4.82, 35.05], [2.41, 5.66, 35.05], [4.08, 6.5, 33.6], [2.41, 5.71, 32.06], [4.87, 4.77, 32.23], [3.25, 3.96, 30.63], [4.86, 4.82, 29.4], [2.34, 5.69, 29.09], [4.15, 6.38, 27.85], [4.14, 4.5, 26.68], [5.76, 7.36, 49.26], [6.58, 5.68, 48.13], [8.27, 6.49, 46.75], [5.75, 7.33, 46.55], [7.43, 8.17, 45.2], [5.76, 7.33, 43.75], [8.27, 6.5, 43.75], [6.59, 5.66, 42.3], [8.27, 6.5, 40.85], [5.76, 7.33, 40.85], [7.43, 8.17, 39.4], [5.76, 7.33, 37.95], [8.27, 6.5, 37.95], [6.59, 5.66, 36.5], [8.27, 6.5, 35.05], [5.76, 7.33, 35.05], [7.43, 8.17, 33.6], [5.71, 7.35, 32.14], [8.28, 6.51, 32.21], [6.54, 5.58, 30.86], [8.24, 6.47, 29.53], [5.67, 7.3, 29.34], [7.34, 8.0, 28.09], [0.19, 6.78, 26.64], [7.44, 4.01, 49.26], [8.26, 2.33, 48.13], [1.57, 3.14, 46.75], [7.43, 3.98, 46.55], [0.73, 4.82, 45.2], [7.43, 3.98, 43.75], [1.57, 3.15, 43.75], [8.27, 2.31, 42.3], [1.57, 3.15, 40.85], [7.43, 3.98, 40.85], [0.73, 4.82, 39.4], [7.43, 3.98, 37.95], [1.57, 3.15, 37.95], [8.27, 2.31, 36.5], [1.57, 3.15, 35.05], [7.43, 3.98, 35.05], [0.73, 4.82, 33.6], [7.46, 3.93, 32.24], [1.63, 3.18, 32.06], [8.26, 2.28, 30.69], [1.66, 3.07, 29.14], [7.4, 3.94, 29.45], [0.62, 4.83, 28.06], [7.66, 3.99, 26.62], [4.09, 2.34, 49.26], [4.91, 0.65, 48.13], [6.6, 1.47, 46.75], [4.08, 2.31, 46.55], [5.75, 3.14, 45.2], [4.08, 2.31, 43.75], [6.59, 1.47, 43.75], [4.92, 0.64, 42.3], [6.59, 1.47, 40.85], [4.08, 2.31, 40.85], [5.76, 3.15, 39.4], [4.08, 2.31, 37.95], [6.59, 1.47, 37.95], [4.92, 0.64, 36.5], [6.59, 1.47, 35.05], [4.08, 2.31, 35.05], [5.76, 3.15, 33.6], [4.08, 2.28, 32.02], [6.56, 1.45, 32.07], [4.85, 0.72, 30.57], [6.51, 1.5, 29.12], [4.15, 2.32, 28.55], [5.71, 2.44, 27.05], [8.18, 1.1, 26.67]], "relaxed_positions_A": [[0.0, 8.37, 6.85], [2.09, 2.09, 6.74], [2.09, 2.09, 9.71], [8.37, 8.37, 9.75], [0.0, 0.0, 12.69], [2.09, 2.09, 12.69], [2.09, 2.09, 15.65], [0.0, 0.0, 15.65], [0.0, 0.0, 18.61], [2.09, 2.09, 18.61], [2.09, 2.07, 21.52], [0.01, 0.03, 21.63], [0.05, 8.22, 24.83], [2.18, 2.05, 24.97], [0.0, 4.19, 6.85], [2.09, 6.28, 6.74], [2.09, 6.28, 9.71], [8.37, 4.19, 9.75], [0.0, 4.19, 12.69], [2.09, 6.28, 12.69], [2.09, 6.28, 15.65], [0.0, 4.19, 15.65], [0.0, 4.19, 18.61], [2.09, 6.28, 18.61], [2.1, 6.29, 21.58], [0.02, 4.14, 21.59], [-0.01, 4.29, 24.57], [2.19, 6.25, 24.46], [4.19, 8.37, 6.85], [6.28, 2.09, 6.74], [6.28, 2.09, 9.71], [4.18, 8.37, 9.75], [4.19, 0.0, 12.69], [6.28, 2.09, 12.69], [6.28, 2.09, 15.65], [4.19, 0.0, 15.65], [4.19, 0.0, 18.61], [6.28, 2.09, 18.61], [6.28, 2.09, 21.55], [4.18, 0.03, 21.55], [4.25, 8.29, 24.53], [6.21, 2.12, 24.59], [4.19, 4.19, 6.85], [6.28, 6.28, 6.74], [6.28, 6.28, 9.71], [4.18, 4.19, 9.75], [4.19, 4.19, 12.69], [6.28, 6.28, 12.69], [6.28, 6.28, 15.65], [4.19, 4.19, 15.65], [4.19, 4.19, 18.61], [6.28, 6.28, 18.61], [6.29, 6.29, 21.58], [4.17, 4.15, 21.54], [4.21, 4.27, 24.53], [6.27, 6.28, 24.43], [0.74, 0.67, 49.18], [1.56, 7.36, 48.05], [3.24, 8.18, 46.67], [0.73, 0.65, 46.47], [2.4, 1.48, 45.12], [0.73, 0.65, 43.67], [3.24, 8.18, 43.67], [1.57, 7.34, 42.22], [3.24, 8.18, 40.77], [0.73, 0.65, 40.77], [2.41, 1.48, 39.32], [0.73, 0.65, 37.87], [3.24, 8.18, 37.87], [1.57, 7.34, 36.42], [3.24, 8.18, 34.97], [0.73, 0.65, 34.97], [2.41, 1.48, 33.52], [0.73, 0.7, 32.08], [3.26, 8.22, 32.03], [1.63, 7.39, 30.64], [3.19, 8.22, 28.97], [0.79, 0.63, 29.2], [2.29, 1.45, 27.45], [4.71, 8.29, 26.7], [2.41, 5.7, 49.18], [3.23, 4.01, 48.05], [4.92, 4.83, 46.67], [2.4, 5.67, 46.47], [4.08, 6.5, 45.12], [2.41, 5.67, 43.67], [4.92, 4.83, 43.67], [3.24, 3.99, 42.22], [4.92, 4.83, 40.77], [2.41, 5.67, 40.77], [4.08, 6.51, 39.32], [2.41, 5.67, 37.87], [4.92, 4.83, 37.87], [3.24, 3.99, 36.42], [4.92, 4.83, 34.97], [2.41, 5.67, 34.97], [4.08, 6.51, 33.52], [2.42, 5.7, 31.99], [4.86, 4.78, 32.16], [3.27, 3.95, 30.54], [4.87, 4.86, 29.31], [2.38, 5.69, 29.03], [4.15, 6.37, 27.69], [4.11, 4.39, 26.7], [5.76, 7.37, 49.18], [6.58, 5.69, 48.05], [8.27, 6.5, 46.67], [5.75, 7.34, 46.47], [7.42, 8.18, 45.12], [5.75, 7.34, 43.67], [8.27, 6.51, 43.67], [6.59, 5.67, 42.22], [8.27, 6.51, 40.77], [5.75, 7.34, 40.77], [7.43, 8.18, 39.32], [5.75, 7.34, 37.87], [8.27, 6.51, 37.87], [6.59, 5.67, 36.42], [8.27, 6.51, 34.97], [5.75, 7.34, 34.97], [7.43, 8.18, 33.52], [5.72, 7.34, 32.07], [8.27, 6.51, 32.17], [6.53, 5.58, 30.77], [8.24, 6.48, 29.47], [5.65, 7.32, 29.3], [7.29, 7.99, 28.01], [0.25, 6.82, 26.65], [7.43, 4.02, 49.18], [8.26, 2.34, 48.05], [1.57, 3.15, 46.67], [7.43, 3.99, 46.47], [0.73, 4.83, 45.12], [7.43, 3.99, 43.67], [1.57, 3.16, 43.67], [8.27, 2.32, 42.22], [1.57, 3.16, 40.77], [7.43, 3.99, 40.77], [0.73, 4.83, 39.32], [7.43, 3.99, 37.87], [1.57, 3.16, 37.87], [8.27, 2.32, 36.42], [1.57, 3.16, 34.97], [7.43, 3.99, 34.97], [0.73, 4.83, 33.52], [7.46, 3.93, 32.16], [1.64, 3.2, 32.0], [8.27, 2.29, 30.61], [1.64, 3.07, 29.12], [7.38, 3.96, 29.37], [0.68, 4.86, 27.98], [7.72, 3.96, 26.6], [4.08, 2.35, 49.18], [4.91, 0.66, 48.05], [6.59, 1.48, 46.67], [4.08, 2.32, 46.47], [5.75, 3.15, 45.12], [4.08, 2.32, 43.67], [6.59, 1.48, 43.67], [4.92, 0.65, 42.22], [6.59, 1.48, 40.77], [4.08, 2.32, 40.77], [5.75, 3.16, 39.32], [4.08, 2.32, 37.87], [6.59, 1.48, 37.87], [4.92, 0.65, 36.42], [6.59, 1.48, 34.97], [4.08, 2.32, 34.97], [5.75, 3.16, 33.52], [4.08, 2.3, 31.99], [6.55, 1.45, 32.02], [4.84, 0.74, 30.51], [6.55, 1.51, 29.09], [4.16, 2.31, 28.72], [5.7, 2.44, 27.09], [8.17, 1.08, 26.64]], "largest_force_eV_per_A": 0.078}, "notes_on_the_results": {"warnings": ["HgF₂'s bare levels, and so the dipole, are those of its partly filled plane, and may be far from a real surface's. So may the line-up, where the crystals hardly bond.", "In r²SCAN's narrower gaps the two crystals' bands overlap, so charge that passes between them may make the offsets too small.", "The joined cell has rearranged, moving an atom of F in HgF₂ by 2.4 Å, and another search could end elsewhere.", "Alone, the slab of HgF₂ has rearranged, moving an atom of F by 2.5 Å. Its bare levels are that slab's, and the work is measured against it."]}, "run_times": ["structure search with the learned potential PET-MAD and D3 (176 atoms): 798 s on 16 vCPUs (AMD EPYC).", "r²SCAN+rVV10 potentials and edges of a bulk crystal in our DFT code, 2 runs (2 to 3 atoms): 5 to 9 s each on 16 vCPUs (AMD EPYC).", "HSE06 band edges of a bulk crystal in our DFT code, 2 runs (2 to 3 atoms): 5 to 7 s each on 16 vCPUs (AMD EPYC).", "r²SCAN+rVV10 relaxation of a slab in our DFT code, 3 runs (56 to 176 atoms): 61 to 645 s each on 16 vCPUs (Intel Xeon).", "r²SCAN+rVV10 single point of a slab in our DFT code (176 atoms): 372 s on 60 vCPUs (Intel Xeon).", "r²SCAN+rVV10 single point of a slab in our DFT code, 2 runs (56 to 120 atoms): 124 to 174 s each on 16 vCPUs (Intel Xeon)."]}